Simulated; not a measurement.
{"material": "P-1 Te₃SeO₈(001) on P-4m2 InGaP₂(100) [zincblende (110)]", "family": "junctions of semiconductors and insulators", "design": {"substrate": "InGaP2", "film": "Te3SeO8", "fit": 1}, "method": "One abrupt interface between two stoichiometric slabs in vacuum, at 0 K, with the film strained to the substrate. Indices are on the axes of each space group's standard setting. Each crystal was relaxed beforehand in r²SCAN+rVV10 in VASP. The learned potential PET-MAD ranked its faces and endings, and with D3 chose the arrangement, and but for magnetic metals and some other magnets set the film's thinning and inner displacements and each slab's far face, which DFT holds as they are. r²SCAN+rVV10 in our DFT code (PAW, 480 eV, dipole correction) relaxed up to 6 Å on each side of the interface, and the same atoms of each slab alone, for up to three pairs of endings. The values are those of the pair with the highest work of separation less the cost of its two cuts, which is the potential's less what the bare slabs gain in DFT. Band edges are those of the unstrained bulk crystals in HSE06, plus any spin–orbit shift from r²SCAN in VASP, lined up by the atoms' potentials in each slab's middle, and followed to the interface along any field there.", "check_against_measurements": {"summary": "The valence offsets were compared with published measurements on 103 pairs, whatever face was measured, and the conduction offsets on 40, many of them derived from measured gaps. They were 0.91 and 0.93 eV off (root mean square). Half of the valence offsets were within 0.38 eV, but 19 missed by over 1 eV, and the worst by 3.9 eV. Sorted afterwards, those with a face that is said to be made neutral by a partly filled plane, or with a warning of a field, did no better than predicting no change, and those with a gap of over 6 eV were about 1.2 eV off. The work and the dipole are unchecked. About a fifth of the library was added after this comparison: most of its magnets, ordered alloys and semimetals, every crystal of over 24 atoms, and those with Pr, Nd or a noble gas.", "properties": {"valence offset": {"bar": "missed, with a mean error in a change of 0.92 eV, against a bar of 0.35 and 1.76 for predicting no change", "least_change_taken_as_resolved": "0.95 eV"}, "conduction offset": {"bar": "missed, with a mean error in a change of 0.70 eV, against a bar of 0.35 and 1.42 for predicting no change", "least_change_taken_as_resolved": "0.95 eV"}}}, "warnings": ["Under this face, InGaP₂'s ordered cell has planes with unlike shares of In and Ga, where a random alloy's are alike. So its bare levels and the values belong to this ordering and ending, and needn't be the alloy's.", "InGaP₂ is a small ordered cell, which stands for a crystal whose mixed atoms are usually disordered. Its gap and band edges may differ from a random one's by a few tenths of an eV.", "Nothing tests how far the two crystals would react in time, or whether this interface could be grown. Other faces, endings or oxygen contents can give very different values."], "caution": "Some of these results are doubtful; see the notes after them.", "substrate": {"formula": "InGaP2", "space_group": "P-4m2", "lattice_lengths_A": [3.985, 3.985, 5.709], "face": "(100)", "cells_in_the_ending": 1, "outer_planes_before_relaxing": "GaP, InP at 2.0 Å", "on_the_relaxed_bare_face": "each element's outermost atom lies at a depth of 0.0 Å for P, 0.7 Å for Ga and 2.1 Å for In", "hse06_gap_eV": 1.78, "r2scan_rvv10_gap_without_spin_orbit_coupling_eV": 1.39, "spin_orbit_coupling_included": true, "bare_ionisation_energy_eV": 5.76, "bare_electron_affinity_eV": 3.98}, "film": {"formula": "Te3SeO8", "space_group": "P-1", "lattice_lengths_A": [4.82, 6.884, 11.48], "face": "(001)", "cells_in_the_ending": 1, "outer_planes_before_relaxing": "SeO, O at 0.8 Å, TeO₂ at 1.5 Å, TeO₂ at 2.8 Å", "on_the_relaxed_bare_face": "each element's outermost atom lies at a depth of 0.0 Å for O, 0.3 Å for Se and 1.4 Å for Te", "note": "The lattice lengths are the unstrained crystal's, and the bare levels the strained film's.", "hse06_gap_eV": 3.92, "r2scan_rvv10_gap_without_spin_orbit_coupling_eV": 3.23, "spin_orbit_coupling_included": true, "bare_ionisation_energy_eV": 6.84, "bare_electron_affinity_eV": 2.92}, "fit": "3 cells of Te₃SeO₈(001) on 4 of InGaP₂(100), with [1-10] along [011], in 91.0 Å² and 240 atoms; the film is strained by +1.2% and −3.7% in the plane and +1.9% along its normal", "values": {"valence_offset_eV": -1.6, "conduction_offset_eV": 0.54, "work_of_separation_J_per_m2": 0.33, "shortest_distance_across_A": 1.92, "interface_dipole_eV": -0.52, "alignment": "straddling (type I), with the lower conduction edge in InGaP₂ and the higher valence edge in InGaP₂"}, "standard_errors": {"work_of_separation_J_per_m2": 0.03, "valence_offset_eV": 0.31, "conduction_offset_eV": 0.31, "interface_dipole_eV": 0.14, "shortest_distance_across_A": 0.17}, "definitions": {"valence_offset_eV": "The film's valence edge less the substrate's.", "conduction_offset_eV": "The film's conduction edge less the substrate's.", "work_of_separation_J_per_m2": "The energy to part the interface into two relaxed slabs, with the film still strained.", "shortest_distance_across_A": "The shortest distance between an atom of the substrate and one of the film.", "interface_dipole_eV": "How far joining raises the film's levels against the substrate's, from where a common vacuum level puts them.", "standard_errors": "Rough allowances for tied endings, a field in a slab, charge in r²SCAN's bands or a semimetal's gap on the k-mesh. They aren't statistical, and leave out the method's own error."}, "search": ["the learned potential PET-MAD, with D3's dispersion, relaxed 32 placings of 2 pairs of endings, and has a work of separation of 0.30 J/m² for this one", "InGaP₂ ends, before relaxing and in one cell of its face, in GaP, InP at 2.0 Å", "Te₃SeO₈ ends, before relaxing and in one cell of its face, in SeO, O at 0.8 Å, TeO₂ at 1.5 Å, TeO₂ at 2.8 Å", "InGaP₂'s indices are on its ordered cell's axes, and its (100) is the (110) face of its parent zincblende"], "other_endings": ["in the same DFT with InGaP₂ ending in InP, GaP at 2.0 Å, which ranks 0.06 J/m² behind: valence offset −2.23 eV, conduction offset −0.09 eV, dipole −0.81 eV and work of separation 0.27 J/m², with a bare ionisation energy of 5.42 eV for InGaP₂ and O–In nearest across (its joined cell's furthest atom, of O, moved 0.95 Å; less sure, for a slab that may have changed form)", "another pair of endings ties with the first, in this ranking or in the potential's alone, so its values could have come first"], "bonding": "shortest distance across 1.92 Å (O–Ga, the film's atom first); contacts within 1.17 times their covalent radii and 0.7 Å of both atoms' shortest: O–Ga 2.2 per nm² at 1.92–1.94 Å, Se–P 1.1 per nm² at 2.42 Å", "structure": {"cell_A": [[3.985, 5.709, 0.0], [-11.954, 5.709, 0.0], [0.0, 0.0, 60.48]], "symbols": "In P Ga P In P Ga P In P Ga P In P Ga P In P Ga P In P Ga P In P Ga P In P Ga P In P Ga P In P Ga P In P Ga P In P Ga P In P Ga P In P Ga P In P Ga P In P Ga P In P Ga P In P Ga P In P Ga P In P Ga P In P Ga P In P Ga P In P Ga P In P Ga P O Se O Te O O Te O O Te O O O O Te O O Te O O Te O Se O O Se O Te O O Te O O Te O O O O Te O O Te O O Te O Se O O Se O Te O O Te O O Te O O O O Te O O Te O O Te O Se O O Se O Te O O Te O O Te O O O O Te O O Te O O Te O Se O O Se O Te O O Te O O Te O O O O Te O O Te O O Te O Se O O Se O Te O O Te O O Te O O O O Te O O Te O O Te O Se O", "substrate_atoms": 96, "positions_from_the_learned_potential_A": [[-7.98, 5.31, 8.13], [-5.98, 9.66, 7.56], [-5.98, 8.55, 9.67], [-7.97, 7.24, 9.7], [-7.97, 5.7, 11.73], [-5.98, 9.84, 11.7], [-5.98, 8.56, 13.7], [-7.97, 7.26, 13.7], [-7.97, 5.71, 15.69], [-5.98, 9.87, 15.69], [-5.98, 8.56, 17.68], [-7.97, 7.26, 17.68], [-7.97, 5.71, 19.68], [-5.98, 9.87, 19.68], [-5.98, 8.56, 21.67], [-7.97, 7.26, 21.67], [-7.97, 5.71, 23.66], [-5.98, 9.87, 23.66], [-5.94, 8.56, 25.63], [-7.94, 7.25, 25.68], [-7.94, 5.79, 27.79], [-5.95, 9.95, 27.59], [-5.83, 8.32, 29.24], [-8.01, 7.54, 29.72], [-3.99, 5.31, 8.13], [-5.98, 3.95, 7.56], [-1.99, 8.55, 9.67], [-3.98, 7.24, 9.7], [-3.98, 5.7, 11.73], [-5.98, 4.13, 11.7], [-1.99, 8.56, 13.7], [-3.98, 7.26, 13.7], [-3.98, 5.71, 15.69], [-5.98, 4.16, 15.69], [-1.99, 8.56, 17.68], [-3.98, 7.26, 17.68], [-3.98, 5.71, 19.68], [-5.98, 4.16, 19.68], [-1.99, 8.56, 21.67], [-3.98, 7.26, 21.67], [-3.98, 5.71, 23.66], [-5.98, 4.16, 23.66], [-2.02, 8.57, 25.66], [-3.98, 7.22, 25.69], [-4.01, 5.68, 27.75], [-6.0, 4.14, 27.66], [-1.91, 8.26, 29.41], [-4.0, 7.09, 29.86], [-7.98, 11.01, 8.13], [1.99, 3.95, 7.56], [-9.96, 8.55, 9.67], [0.0, 1.53, 9.7], [-7.97, 11.41, 11.73], [1.99, 4.13, 11.7], [1.99, 2.85, 13.7], [-0.0, 1.55, 13.7], [0.0, 0.0, 15.69], [1.99, 4.16, 15.69], [1.99, 2.85, 17.68], [-0.0, 1.55, 17.68], [0.0, 0.0, 19.68], [1.99, 4.16, 19.68], [1.99, 2.85, 21.67], [-0.0, 1.55, 21.67], [0.0, 0.0, 23.66], [1.99, 4.16, 23.66], [-9.95, 8.54, 25.63], [0.01, 1.53, 25.66], [-0.0, 0.06, 27.75], [2.0, 4.21, 27.52], [1.78, 2.93, 29.47], [-0.01, 1.43, 29.87], [-0.01, 5.31, 8.13], [-2.0, 3.95, 7.56], [-1.99, 2.84, 9.67], [0.0, 7.24, 9.7], [0.0, 5.7, 11.73], [-1.99, 4.13, 11.7], [-1.99, 2.85, 13.7], [-0.0, 7.26, 13.7], [-0.0, 5.71, 15.69], [-1.99, 4.16, 15.69], [-1.99, 2.85, 17.68], [-0.0, 7.26, 17.68], [-0.0, 5.71, 19.68], [-1.99, 4.16, 19.68], [-1.99, 2.85, 21.67], [-0.0, 7.26, 21.67], [-0.0, 5.71, 23.66], [-1.99, 4.16, 23.66], [-1.99, 2.83, 25.61], [-0.02, 7.27, 25.64], [0.01, 5.7, 27.63], [-1.99, 4.16, 27.58], [-1.98, 2.43, 29.15], [0.08, 7.02, 29.75], [-2.15, 7.66, 52.92], [-0.49, 7.36, 52.65], [-3.91, 3.16, 52.04], [-1.16, 3.91, 51.52], [-1.08, 2.0, 51.47], [-0.49, 6.38, 51.28], [2.3, 6.2, 50.23], [-2.54, 7.96, 50.1], [-2.46, 4.02, 49.95], [-1.55, 6.86, 48.8], [-4.27, 2.59, 48.86], [-1.35, 1.65, 48.56], [-2.7, 7.57, 47.45], [0.21, 6.62, 47.15], [-2.5, 2.34, 47.2], [-1.54, 5.2, 46.0], [-1.51, 1.25, 45.9], [-2.33, 8.67, 45.76], [-3.6, 2.77, 44.74], [-2.85, 7.16, 44.54], [-0.24, 1.44, 44.48], [-0.02, 5.98, 43.91], [-3.57, 1.84, 43.33], [-1.88, 1.69, 43.08], [-11.42, 6.37, 41.56], [-3.09, 8.1, 41.31], [0.0, 5.87, 40.75], [-1.11, 0.86, 40.16], [-3.78, 2.75, 40.11], [-0.42, 3.35, 39.9], [-0.34, 6.96, 38.87], [0.15, 1.07, 38.74], [1.53, 6.6, 38.64], [-1.51, 3.77, 37.45], [-0.25, 5.21, 37.49], [-3.95, 2.34, 37.19], [0.05, 0.68, 36.06], [-2.33, 7.35, 35.76], [-5.06, 3.1, 35.83], [-1.49, 2.11, 34.72], [-4.02, 1.99, 34.55], [0.44, 1.87, 34.38], [0.64, 5.46, 33.04], [-2.84, 4.18, 33.15], [-2.67, 2.29, 33.21], [-0.21, 2.97, 32.69], [-2.7, 8.52, 32.35], [-5.64, 3.36, 31.13], [0.51, 3.85, 52.92], [2.16, 3.55, 52.65], [2.73, 5.07, 52.04], [-10.46, 5.81, 51.52], [-6.4, 9.61, 51.47], [-9.79, 8.28, 51.28], [-6.99, 8.11, 50.23], [0.12, 4.16, 50.1], [-11.76, 5.92, 49.95], [1.11, 3.05, 48.8], [2.38, 4.49, 48.86], [-6.67, 9.26, 48.56], [-0.04, 3.76, 47.45], [-9.09, 8.52, 47.15], [-7.81, 9.95, 47.2], [-10.84, 7.11, 46.0], [-6.82, 8.86, 45.9], [0.33, 4.86, 45.76], [3.04, 4.68, 44.74], [-0.19, 3.35, 44.54], [-5.56, 9.05, 44.48], [-9.31, 7.88, 43.91], [-8.88, 9.45, 43.33], [-7.19, 9.3, 43.08], [-4.78, 8.27, 41.56], [-0.44, 4.29, 41.31], [-9.3, 7.77, 40.75], [-6.42, 8.47, 40.16], [2.87, 4.65, 40.11], [-9.72, 5.25, 39.9], [-9.64, 8.86, 38.87], [-5.16, 8.68, 38.74], [-7.77, 8.51, 38.64], [-10.81, 5.67, 37.45], [-9.55, 7.11, 37.49], [2.69, 4.25, 37.19], [-5.32, 8.24, 36.1], [0.28, 3.52, 35.76], [1.59, 4.94, 35.79], [-7.01, 9.49, 34.84], [2.48, 3.86, 34.46], [-5.11, 9.41, 34.38], [-8.92, 7.42, 32.85], [-0.34, 0.35, 33.28], [-7.95, 9.92, 33.15], [-9.92, 4.76, 32.89], [0.19, 4.47, 31.79], [1.71, 4.05, 31.06], [-8.79, 5.75, 52.92], [-7.13, 5.46, 52.65], [-6.57, 6.97, 52.04], [-3.82, 7.71, 51.52], [-3.74, 5.81, 51.47], [-7.14, 4.48, 51.28], [-4.34, 4.3, 50.23], [-9.18, 6.06, 50.1], [-5.12, 7.83, 49.95], [-8.19, 4.95, 48.8], [-6.92, 6.4, 48.86], [-4.01, 5.46, 48.56], [-9.34, 5.67, 47.45], [-6.43, 4.72, 47.15], [-5.15, 6.15, 47.2], [-4.2, 9.01, 46.0], [-4.16, 5.05, 45.9], [-8.97, 6.77, 45.76], [-6.26, 6.58, 44.74], [-9.49, 5.26, 44.54], [-2.9, 5.25, 44.48], [-6.66, 4.08, 43.91], [-6.23, 5.65, 43.33], [-4.54, 5.49, 43.08], [-2.12, 4.46, 41.56], [-9.73, 6.2, 41.31], [-6.64, 3.97, 40.75], [-3.76, 4.66, 40.16], [-6.43, 6.56, 40.11], [-3.07, 7.16, 39.9], [-6.98, 5.06, 38.87], [-2.5, 4.87, 38.74], [-5.11, 4.7, 38.64], [-4.17, 7.58, 37.45], [-6.89, 3.31, 37.49], [-6.61, 6.15, 37.19], [-2.64, 4.49, 36.08], [-9.08, 5.4, 35.75], [-7.79, 6.85, 35.87], [-4.1, 6.01, 34.58], [-6.76, 5.78, 34.6], [-2.21, 5.7, 34.43], [-5.9, 3.65, 33.62], [-5.74, 7.86, 33.15], [-5.53, 5.95, 33.12], [-2.18, 6.91, 32.65], [-8.83, 6.29, 31.64], [-7.38, 5.44, 31.95]], "relaxed_positions_A": [[-7.98, 5.31, 8.13], [-5.98, 9.66, 7.56], [-5.98, 8.55, 9.67], [-7.97, 7.24, 9.7], [-7.97, 5.7, 11.73], [-5.98, 9.84, 11.7], [-5.98, 8.56, 13.7], [-7.97, 7.26, 13.7], [-7.97, 5.71, 15.69], [-5.98, 9.87, 15.69], [-5.98, 8.56, 17.68], [-7.97, 7.26, 17.68], [-7.97, 5.71, 19.68], [-5.98, 9.87, 19.68], [-5.98, 8.56, 21.67], [-7.97, 7.26, 21.67], [-7.97, 5.71, 23.66], [-5.98, 9.87, 23.66], [-5.95, 8.56, 25.63], [-7.94, 7.25, 25.69], [-7.93, 5.79, 27.79], [-5.95, 9.96, 27.59], [-5.79, 8.33, 29.24], [-8.0, 7.59, 29.7], [-3.99, 5.31, 8.13], [-5.98, 3.95, 7.56], [-1.99, 8.55, 9.67], [-3.98, 7.24, 9.7], [-3.98, 5.7, 11.73], [-5.98, 4.13, 11.7], [-1.99, 8.56, 13.7], [-3.98, 7.26, 13.7], [-3.98, 5.71, 15.69], [-5.98, 4.16, 15.69], [-1.99, 8.56, 17.68], [-3.98, 7.26, 17.68], [-3.98, 5.71, 19.68], [-5.98, 4.16, 19.68], [-1.99, 8.56, 21.67], [-3.98, 7.26, 21.67], [-3.98, 5.71, 23.66], [-5.98, 4.16, 23.66], [-2.02, 8.58, 25.65], [-3.98, 7.23, 25.7], [-4.01, 5.69, 27.75], [-6.0, 4.15, 27.67], [-1.9, 8.25, 29.42], [-3.98, 7.08, 29.87], [-7.98, 11.01, 8.13], [1.99, 3.95, 7.56], [-9.96, 8.55, 9.67], [0.0, 1.53, 9.7], [-7.97, 11.41, 11.73], [1.99, 4.13, 11.7], [1.99, 2.85, 13.7], [0.0, 1.55, 13.7], [0.0, 0.0, 15.69], [1.99, 4.16, 15.69], [1.99, 2.85, 17.68], [0.0, 1.55, 17.68], [0.0, 0.0, 19.68], [1.99, 4.16, 19.68], [1.99, 2.85, 21.67], [0.0, 1.55, 21.67], [0.0, 0.0, 23.66], [1.99, 4.16, 23.66], [-9.95, 8.54, 25.62], [0.0, 1.53, 25.67], [-0.02, 0.06, 27.76], [2.0, 4.2, 27.53], [1.75, 2.93, 29.48], [-0.01, 1.41, 29.89], [-0.01, 5.31, 8.13], [-2.0, 3.95, 7.56], [-1.99, 2.84, 9.67], [0.0, 7.24, 9.7], [0.0, 5.7, 11.73], [-1.99, 4.13, 11.7], [-1.99, 2.85, 13.7], [0.0, 7.26, 13.7], [0.0, 5.71, 15.69], [-1.99, 4.16, 15.69], [-1.99, 2.85, 17.68], [0.0, 7.26, 17.68], [0.0, 5.71, 19.68], [-1.99, 4.16, 19.68], [-1.99, 2.85, 21.67], [0.0, 7.26, 21.67], [0.0, 5.71, 23.66], [-1.99, 4.16, 23.66], [-2.0, 2.84, 25.61], [-0.03, 7.27, 25.64], [0.02, 5.71, 27.62], [-1.99, 4.16, 27.59], [-1.98, 2.42, 29.15], [0.09, 7.01, 29.76], [-2.17, 7.64, 52.93], [-0.51, 7.35, 52.66], [-3.93, 3.15, 52.05], [-1.18, 3.89, 51.53], [-1.1, 1.99, 51.48], [-0.51, 6.37, 51.29], [2.29, 6.19, 50.24], [-2.56, 7.95, 50.11], [-2.48, 4.01, 49.96], [-1.56, 6.84, 48.81], [-4.28, 2.58, 48.87], [-1.37, 1.64, 48.57], [-2.72, 7.55, 47.46], [0.2, 6.61, 47.16], [-2.51, 2.33, 47.21], [-1.56, 5.19, 46.01], [-1.52, 1.23, 45.91], [-2.34, 8.65, 45.78], [-3.62, 2.76, 44.76], [-2.87, 7.14, 44.55], [-0.26, 1.43, 44.49], [-0.03, 5.97, 43.92], [-3.59, 1.83, 43.34], [-1.9, 1.67, 43.1], [-11.44, 6.35, 41.57], [-3.11, 8.09, 41.32], [-0.02, 5.86, 40.76], [-1.12, 0.84, 40.17], [-3.79, 2.74, 40.12], [-0.43, 3.34, 39.91], [-0.36, 6.95, 38.89], [0.14, 1.05, 38.75], [1.51, 6.59, 38.65], [-1.53, 3.76, 37.46], [-0.27, 5.19, 37.5], [-3.97, 2.33, 37.2], [0.05, 0.64, 36.06], [-2.33, 7.32, 35.78], [-5.08, 3.08, 35.86], [-1.49, 2.11, 34.72], [-4.03, 1.99, 34.58], [0.43, 1.85, 34.4], [0.63, 5.47, 33.04], [-2.86, 4.16, 33.18], [-2.7, 2.28, 33.24], [-0.19, 2.98, 32.71], [-2.71, 8.52, 32.36], [-5.6, 3.32, 31.15], [0.49, 3.84, 52.93], [2.15, 3.54, 52.66], [2.71, 5.05, 52.05], [-10.48, 5.8, 51.53], [-6.41, 9.6, 51.48], [-9.81, 8.27, 51.29], [-7.01, 8.09, 50.24], [0.1, 4.14, 50.11], [-11.77, 5.91, 49.96], [1.09, 3.04, 48.81], [2.36, 4.48, 48.87], [-6.68, 9.25, 48.57], [-0.06, 3.75, 47.46], [-9.1, 8.51, 47.16], [-7.83, 9.94, 47.21], [-10.86, 7.09, 46.01], [-6.84, 8.85, 45.91], [0.31, 4.85, 45.78], [3.02, 4.66, 44.76], [-0.21, 3.34, 44.55], [-5.57, 9.04, 44.49], [-9.33, 7.87, 43.92], [-8.9, 9.44, 43.34], [-7.21, 9.28, 43.1], [-4.8, 8.25, 41.57], [-0.45, 4.28, 41.32], [-9.31, 7.76, 40.76], [-6.44, 8.45, 40.17], [2.85, 4.64, 40.12], [-9.73, 5.24, 39.91], [-9.66, 8.85, 38.89], [-5.18, 8.67, 38.75], [-7.78, 8.49, 38.65], [-10.82, 5.66, 37.46], [-9.56, 7.1, 37.5], [2.67, 4.23, 37.2], [-5.31, 8.21, 36.1], [0.28, 3.49, 35.79], [1.57, 4.92, 35.82], [-7.02, 9.44, 34.85], [2.47, 3.87, 34.49], [-5.13, 9.39, 34.37], [-8.89, 7.41, 32.87], [-0.35, 0.35, 33.3], [-7.97, 9.91, 33.18], [-9.95, 4.73, 32.91], [0.19, 4.47, 31.8], [1.7, 4.06, 31.06], [-8.81, 5.74, 52.93], [-7.15, 5.44, 52.66], [-6.58, 6.96, 52.05], [-3.84, 7.7, 51.53], [-3.76, 5.79, 51.48], [-7.15, 4.46, 51.29], [-4.35, 4.29, 50.24], [-9.2, 6.04, 50.11], [-5.13, 7.81, 49.96], [-8.21, 4.94, 48.81], [-6.94, 6.38, 48.87], [-4.03, 5.44, 48.57], [-9.36, 5.65, 47.46], [-6.45, 4.7, 47.16], [-5.17, 6.13, 47.21], [-4.22, 9.0, 46.01], [-4.18, 5.04, 45.91], [-8.98, 6.75, 45.78], [-6.27, 6.56, 44.76], [-9.51, 5.24, 44.55], [-2.92, 5.23, 44.49], [-6.67, 4.06, 43.92], [-6.24, 5.63, 43.34], [-4.55, 5.48, 43.1], [-2.14, 4.45, 41.57], [-9.75, 6.18, 41.32], [-6.66, 3.95, 40.76], [-3.78, 4.65, 40.17], [-6.45, 6.54, 40.12], [-3.09, 7.14, 39.91], [-7.0, 5.04, 38.89], [-2.52, 4.86, 38.75], [-5.13, 4.69, 38.65], [-4.18, 7.56, 37.46], [-6.91, 3.29, 37.5], [-6.62, 6.13, 37.2], [-2.65, 4.47, 36.09], [-9.09, 5.38, 35.77], [-7.8, 6.82, 35.88], [-4.12, 5.99, 34.61], [-6.77, 5.79, 34.61], [-2.24, 5.68, 34.45], [-5.9, 3.63, 33.64], [-5.7, 7.83, 33.15], [-5.52, 5.93, 33.15], [-2.23, 6.89, 32.68], [-8.77, 6.32, 31.62], [-7.34, 5.44, 31.94]], "largest_force_eV_per_A": 0.077}, "notes_on_the_results": {"warnings": ["The joined cell has rearranged, moving an atom of O in Te₃SeO₈ by 1.5 Å, and another search could end elsewhere.", "In the joined cell, through much of the slab of Te₃SeO₈, some distances between neighbours have changed by about 0.3 Å beyond any strain, so it may no longer have the structure that is named."]}, "run_times": ["structure search with the learned potential PET-MAD and D3 (240 atoms): 1,181 s on 16 vCPUs (AMD EPYC).", "r²SCAN+rVV10 potentials and edges of a bulk crystal in our DFT code, 2 runs (4 to 24 atoms): 5 to 10 s each on 16 vCPUs (AMD EPYC).", "HSE06 band edges of a bulk crystal in our DFT code, 2 runs (4 to 24 atoms): 8 to 25 s each on 16 vCPUs (AMD EPYC).", "r²SCAN+rVV10 relaxation of a slab in our DFT code, 5 runs (96 to 240 atoms): 69 to 914 s each on 16 vCPUs (AMD EPYC, Intel Xeon).", "r²SCAN+rVV10 single point of a slab in our DFT code, 5 runs (96 to 240 atoms): 83 to 614 s each on 16 vCPUs (AMD EPYC, Intel Xeon)."]}